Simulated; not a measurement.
{"formula": "RbTiPo2", "space_group": "C2/c", "property": "effective masses", "method": {"name": "r²SCAN+rVV10 without spin–orbit coupling or phonons, as the bare bands' conductivity masses, averaged over each edge's carriers at 300 K", "program": "The DFT code and BoltzTraP2 26.3.1"}, "notes": ["A carrier's mass is the harmonic mean over directions.", "The distance to the next band is the least at one k-point, among the states within 0.1 eV of the edge.", "Spin–orbit coupling on its heavy atoms can change the masses markedly.", "The moments are held in their order, which a real crystal may have lost at 300 K. Another order, even of nearly the same energy, can halve or double a heavy mass.", "Values are capped at 50 mₑ. A heavier mass is only rough, and the interpolation's noise can make it far too light.", "The remaining notes are on the crystal's structure and ground state.", "Nearly all the compounds of Po from which the hull is built are copies of like elements' compounds, so a missing competing phase is likelier than usual.", "Without a U, the gap in r²SCAN+rVV10 of a compound with moments on an open d shell can be several times too narrow.", "r²SCAN+rVV10 can choose the wrong magnetic order, or give one to a crystal that really has none."], "caution": "Some of these results are doubtful; see the notes after them.", "structure": {"cell": {"a": 8.123, "b": 13.35, "c": 6.506, "beta": 114.63}, "sites": [["Rb", "4e", 0, 0.1394, 0.25], ["Ti", "4e", 0, 0.5022, 0.25], ["Po", "8f", 0.2132, 0.3825, 0.1149]], "relaxed_in": "r²SCAN+rVV10", "starting_structure": "a guess, made by putting other elements into another crystal's structure, with its cell estimated from like compounds, by learned potentials and a fit to DFT's volumes"}, "values": {"electron_mass_mₑ": 1.6, "electron_masses_by_direction_mₑ": {"along c": 0.53, "along b": "over 50", "normal to the bc plane": "over 50"}, "electron_density_of_states_mass_mₑ": 5.2, "effective_density_of_conduction_states_at_300_K_per_cm3": 3e+20, "distance_to_the_next_conduction_band_of_its_spin_eV": 0.25, "hole_mass_mₑ": 6.9, "hole_masses_by_direction_mₑ": {"along c": 2.4, "along b": "over 50", "normal to the bc plane": "over 50"}, "hole_density_of_states_mass_mₑ": 13, "effective_density_of_valence_states_at_300_K_per_cm3": 1.1e+21, "distance_to_the_next_valence_band_of_its_spin_eV": 0.0}, "ground_state": {"method": "r²SCAN+rVV10", "program": "dft", "energy_above_hull_meV_per_atom": 0, "magnetic_order": "antiferromagnetic"}, "notes_on_the_results": {"notes": ["Electrons: 0.53 mₑ along c, 440 along b and 710 normal to the bc plane, with a harmonic mean of 1.57. Their density-of-states mass, with all bands and valleys, is 5.24 mₑ. At the edge's own wavevector, the next band of its spin lies 0.38 eV higher. Among the states within 0.1 eV of the edge, that vertical distance falls to about 0.25 eV.", "Holes: 2.37 mₑ along c, over 110 along b and over 110 normal to the bc plane, with a harmonic mean of 6.89. Their density-of-states mass, with all bands and valleys, is 12.7 mₑ. At the edge's own wavevector, the next band of its spin lies 0.19 eV lower. Among the states within 0.1 eV of the edge, that vertical distance falls to zero.", "HSE06 puts a band edge in another valley, so the masses may differ from these.", "The gap of these bands, 0.95 eV, is well under HSE06's, 1.68, but HSE06 can overstate the gaps of such compounds, so either may be the nearer.", "The magnetic cell is twice as large as the crystal's primitive cell. That folds the bands, so the next band can be the same one, brought from another wavevector.", "The remaining notes are on the crystal's structure and ground state.", "The ground state's band edges weren't searched for again with spin–orbit coupling, so its gap with that may be too wide."], "on_the_method": {"known_error": "We have no test on magnets or on bands as narrow as its holes', whose masses depend strongly on the functional, and whose real carriers often hop as small polarons."}}, "run_times": {"this_property": ["r²SCAN+rVV10 single point with band energies, 7 runs (16 atoms, 80 k-points, spin-polarised): from 1.9 min (bands at 33 k-points) to 9.3 min (bands at 320 k-points) on 16 vCPUs, summing to 32 min.", "BoltzTraP2, band interpolation and Boltzmann transport (16 atoms, 14 bands, 611 irreducible k-points): 34 s on 4 vCPUs (AMD EPYC).", "Together these used 8.5 vCPU-hours."]}}